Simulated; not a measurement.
{"series": "Adsorption of HfCp2Cl2 on Si(100)", "what_changes": "how the surface is ended", "about": "These values are gathered from the members' own records, and the series may have further members that aren't given here. A pair of members is compared in the methods that have both. The methods disagree on it if two put it in opposite orders, each by more than any stated margin, and it's otherwise too close to tell if one is within that margin. Signs are counted likewise. A percentage is null where the mean size is within the margin. Agreement between methods doesn't show that they're right.", "quantities": [{"quantity": "adsorption energy, in eV", "methods_and_checks": ["Plane-wave PAW DFT, with one adsorbate in a periodic slab's cell. A learned potential proposed the poses, r²SCAN+rVV10 relaxed the best, and the other functionals took its lowest structure, which they relaxed again on metals and left as it was elsewhere, so another form may be lower in them. Each value is for the lowest structure found in which the adsorbate stays whole, counted from the clean slab and the free adsorbate, and is negative for binding. A member that reacted in every start, or in effect in its lowest structure, is missing. Reactions weren't searched for and no barrier was calculated, so a member with no remark on a lower product may be only metastable too. Members can also differ in their cell, as each one's coverage shows, and unlike surfaces in their slab's thickness and in how fully they're ended."], "members": [{"member": "Si(100)-(2×1), with one Cl on each dimer atom", "note": "0.8 per nm²; no bond to the surface; its class is unchecked against measurements", "r²SCAN+rVV10": -0.56, "rev-vdW-DF2": -0.5, "RPBE-D3": -0.5, "HSE06-D3": -0.63, "ωB97M-V": -0.64}, {"member": "Si(100)-(2×1), with one H on each dimer atom", "note": "0.8 per nm²; no bond to the surface; its class is unchecked against measurements", "r²SCAN+rVV10": -0.56, "rev-vdW-DF2": -0.54, "RPBE-D3": -0.54, "HSE06-D3": -0.75, "ωB97M-V": -0.74}, {"member": "Si(100)-(2×1), with one OH and one H on each dimer, and every OH on the same side of the row", "note": "0.8 per nm²; hydrogen-bonded; counted from a metastable form of the clean slab; its class is unchecked against measurements", "r²SCAN+rVV10": -0.85, "rev-vdW-DF2": -0.77, "RPBE-D3": -0.76, "HSE06-D3": -0.98, "ωB97M-V": -0.96}], "agreement": {"margin": 0.05, "all methods": {"on_each_member's_sign": {"agree": 3, "disagree": 0}, "on_each_pair's_order": {"agree": 2, "disagree": 0, "too_close_to_tell": 1}}, "rev-vdW-DF2 against r²SCAN+rVV10": {"on_each_member's_sign": {"agree": 3, "disagree": 0}, "on_each_pair's_order": {"agree": 2, "disagree": 0, "too_close_to_tell": 1}, "mean_difference": 0.0533, "mean_absolute_difference_as_percent_of_the_mean_size": 8.1, "mean_absolute_difference_in_changes_between_members_as_percent_of_their_mean_size": 20.7}, "RPBE-D3 against r²SCAN+rVV10": {"on_each_member's_sign": {"agree": 3, "disagree": 0}, "on_each_pair's_order": {"agree": 2, "disagree": 0, "too_close_to_tell": 1}, "mean_difference": 0.0567, "mean_absolute_difference_as_percent_of_the_mean_size": 8.6, "mean_absolute_difference_in_changes_between_members_as_percent_of_their_mean_size": 24.1}, "HSE06-D3 against r²SCAN+rVV10": {"on_each_member's_sign": {"agree": 3, "disagree": 0}, "on_each_pair's_order": {"agree": 2, "disagree": 0, "too_close_to_tell": 1}, "mean_difference": -0.13, "mean_absolute_difference_as_percent_of_the_mean_size": 19.8, "mean_absolute_difference_in_changes_between_members_as_percent_of_their_mean_size": 41.4}, "ωB97M-V against r²SCAN+rVV10": {"on_each_member's_sign": {"agree": 3, "disagree": 0}, "on_each_pair's_order": {"agree": 2, "disagree": 0, "too_close_to_tell": 1}, "mean_difference": -0.123, "mean_absolute_difference_as_percent_of_the_mean_size": 18.8, "mean_absolute_difference_in_changes_between_members_as_percent_of_their_mean_size": 34.5}}}]}